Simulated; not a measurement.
{"material": "amorphous Al₅₀Si₅₀ oxynitride with 27% N", "family": "silicate, aluminate and oxynitride glasses", "design": {"Al": 50, "Mg": 0, "Sr": 0, "La": 0, "Y": 0, "Sc": 0, "Ta": 0, "Ti": 0, "nitrogen": 27}, "nominal_atomic_percent": {"Al": 19.67, "Si": 19.67, "O": 44.28, "N": 16.38}, "method": "One small cell of this glass, which a learned potential quenched from the melt. r²SCAN in the DFT code relaxed the atoms without spin, in a cell whose volume the potential had set, and HSE06 was run on the result. A gap lies between a cell's highest filled and lowest empty levels at Γ, so tail and defect states count. The formation energy is from the elements' crystals and O₂ and N₂ molecules, with no correction. The quench is many orders of magnitude faster than any real melt's, and the glass has no hydrogen or pores, so a deposited film may be denser or lighter. This composition may crystallise, unmix or lose nitrogen when it is really melted.", "check_against_measurements": "None of these values has been checked against measurements.", "atoms_in_the_cell": {"Al": 17, "N": 13, "O": 36, "Si": 15}, "shows_crystalline_order": false, "formation_energy_ev_per_atom": -2.481, "r2scan_gap_ev": 3.739, "hse06_gap_ev": 4.67, "relaxation": {"converged": true, "steps": 5, "energy_change_ev": -0.085, "largest_force_left_ev_per_angstrom": 0.045}, "structure_from_the_learned_potential": {"cubic_cell_side_angstrom": 9.912, "positions_angstrom": {"Al": [[7.332, 2.198, 9.847], [2.362, 0.631, 8.268], [0.182, 0.633, 4.364], [2.542, 2.029, 5.907], [7.373, 4.834, 7.637], [4.013, 9.752, 2.904], [2.584, 4.792, 4.896], [4.779, 4.562, 3.037], [1.868, 7.737, 4.757], [0.365, 3.173, 7.011], [2.585, 3.883, 8.629], [9.54, 5.372, 5.142], [8.795, 8.121, 5.549], [7.866, 7.237, 9.888], [8.865, 6.344, 2.767], [4.794, 8.974, 9.805], [7.094, 4.5, 0.977]], "N": [[8.974, 2.112, 4.018], [4.751, 8.621, 1.644], [8.644, 4.021, 6.292], [5.63, 9.245, 6.768], [0.723, 9.756, 8.307], [6.706, 1.83, 5.729], [1.281, 6.998, 8.887], [3.502, 1.464, 2.137], [2.578, 8.344, 3.106], [6.274, 6.444, 7.279], [3.59, 5.378, 8.272], [9.487, 1.45, 6.472], [4.804, 9.887, 4.538]], "O": [[7.214, 3.881, 9.198], [5.765, 1.645, 0.441], [5.792, 4.089, 6.94], [7.681, 9.35, 4.843], [4.29, 6.225, 3.15], [3.055, 0.443, 6.646], [3.809, 8.043, 8.706], [3.157, 7.953, 5.887], [0.285, 0.006, 2.739], [8.214, 8.75, 7.281], [1.996, 2.365, 7.749], [1.524, 3.608, 5.698], [5.531, 4.276, 1.542], [9.262, 4.672, 3.302], [8.548, 6.006, 8.715], [8.201, 1.115, 8.855], [1.657, 8.982, 0.725], [1.902, 1.476, 4.301], [3.116, 6.51, 0.855], [8.503, 6.734, 4.447], [3.315, 3.082, 0.039], [3.068, 3.838, 3.415], [6.47, 8.246, 9.253], [5.883, 3.946, 4.248], [3.747, 0.581, 9.411], [0.278, 7.278, 2.276], [4.076, 2.684, 5.721], [0.469, 8.855, 5.135], [8.242, 3.095, 1.425], [9.724, 6.518, 6.586], [0.813, 4.485, 8.233], [0.942, 2.836, 2.206], [3.978, 5.415, 5.682], [1.353, 6.018, 4.65], [9.086, 8.386, 0.08], [7.743, 6.132, 1.378]], "Si": [[9.313, 3.103, 2.729], [0.668, 8.515, 9.438], [6.555, 8.106, 7.569], [3.754, 7.336, 2.132], [6.319, 0.169, 5.331], [8.32, 2.404, 5.547], [5.585, 3.118, 5.577], [0.178, 6.028, 8.093], [2.338, 2.392, 2.932], [9.119, 0.357, 7.772], [4.092, 9.24, 5.975], [4.146, 1.83, 0.592], [1.108, 8.658, 2.227], [2.99, 6.729, 9.141], [4.802, 5.522, 7.047]]}}, "structure_relaxed_by_dft": {"cubic_cell_side_angstrom": 9.912, "positions_angstrom": {"Al": [[7.342, 2.19, 9.85], [2.386, 0.61, 8.257], [0.18, 0.628, 4.344], [2.554, 2.021, 5.9], [7.36, 4.841, 7.632], [4.018, 9.749, 2.898], [2.574, 4.799, 4.871], [4.793, 4.581, 3.049], [1.877, 7.729, 4.765], [0.372, 3.176, 7.003], [2.598, 3.877, 8.621], [9.508, 5.384, 5.147], [8.793, 8.135, 5.533], [7.86, 7.256, 9.906], [8.85, 6.357, 2.77], [4.791, 8.971, 9.819], [7.091, 4.5, 0.989]], "N": [[8.992, 2.126, 4.021], [4.741, 8.604, 1.648], [8.646, 4.015, 6.289], [5.639, 9.252, 6.765], [0.735, 9.754, 8.327], [6.718, 1.838, 5.719], [1.267, 6.997, 8.901], [3.5, 1.456, 2.115], [2.568, 8.344, 3.114], [6.261, 6.448, 7.268], [3.579, 5.388, 8.265], [9.495, 1.449, 6.474], [4.821, 9.881, 4.529]], "O": [[7.208, 3.879, 9.206], [5.779, 1.64, 0.46], [5.78, 4.086, 6.956], [7.694, 9.373, 4.835], [4.274, 6.228, 3.166], [3.048, 0.42, 6.626], [3.789, 8.052, 8.722], [3.191, 7.928, 5.868], [0.277, 0.017, 2.717], [8.213, 8.739, 7.268], [2.007, 2.351, 7.753], [1.543, 3.611, 5.712], [5.533, 4.285, 1.55], [9.24, 4.68, 3.298], [8.538, 6.013, 8.734], [8.195, 1.105, 8.844], [1.655, 8.97, 0.732], [1.908, 1.474, 4.293], [3.111, 6.504, 0.858], [8.486, 6.738, 4.457], [3.35, 3.106, 0.031], [3.083, 3.818, 3.424], [6.473, 8.247, 9.244], [5.891, 3.949, 4.252], [3.767, 0.592, 9.408], [0.244, 7.301, 2.265], [4.092, 2.663, 5.727], [0.47, 8.848, 5.129], [8.238, 3.094, 1.43], [9.728, 6.502, 6.598], [0.797, 4.467, 8.256], [0.946, 2.846, 2.203], [3.98, 5.387, 5.66], [1.334, 6.019, 4.651], [9.068, 8.42, 0.072], [7.722, 6.142, 1.381]], "Si": [[9.318, 3.112, 2.726], [0.663, 8.515, 9.461], [6.552, 8.112, 7.569], [3.732, 7.329, 2.142], [6.327, 0.181, 5.328], [8.328, 2.4, 5.546], [5.589, 3.119, 5.582], [0.169, 6.024, 8.111], [2.352, 2.385, 2.924], [9.134, 0.355, 7.772], [4.107, 9.225, 5.948], [4.16, 1.843, 0.588], [1.108, 8.664, 2.236], [2.982, 6.725, 9.154], [4.787, 5.515, 7.032]]}}, "run_times": ["a learned potential's quench at 7 K/ps in LAMMPS, 4 melts to a run, 4 runs (399 atoms): 4,058 to 4,537 s each on 4 vCPUs (AMD EPYC).", "a learned potential's quench of 6 small cells in LAMMPS (79 atoms): 208 s on 4 vCPUs (AMD EPYC).", "r²SCAN relaxation, 6 runs (79 to 81 atoms): 18 to 45 s each on 16 vCPUs (Intel Xeon).", "r²SCAN single point, 6 runs (79 to 81 atoms): 7 to 14 s each on 16 vCPUs (Intel Xeon).", "HSE06 single point, 6 runs (79 to 81 atoms): 21 to 33 s each on 16 vCPUs (Intel Xeon)."]}